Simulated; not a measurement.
{"material": "R3m GeTe(11-20) on P4₁2₁2 SiO₂(100)", "family": "junctions of semiconductors and insulators", "design": {"substrate": "SiO2 P4_12_12", "film": "GeTe", "fit": 1}, "method": "One abrupt interface between two stoichiometric slabs in vacuum, at 0 K, with the film strained to the substrate. Indices are on the axes of each space group's standard setting. Each crystal was relaxed beforehand in r²SCAN+rVV10 in VASP. The learned potential PET-MAD ranked its faces and endings, and with D3 chose the arrangement, and but for magnetic metals and some other magnets set the film's thinning and inner displacements and each slab's far face, which DFT holds as they are. r²SCAN+rVV10 in our DFT code (PAW, 480 eV, dipole correction) relaxed up to 6 Å on each side of the interface, and the same atoms of each slab alone, for up to three pairs of endings. The values are those of the pair with the highest work of separation less the cost of its two cuts, which is the potential's less what the bare slabs gain in DFT. Band edges are those of the unstrained bulk crystals in HSE06, plus any spin–orbit shift, lined up by the atoms' potentials in each slab's middle, and followed to the interface along any field there. The spin–orbit shifts of GeTe are HSE06's own, on that build. They're how far the whole zone's edges move, against the mean potential, when the coupling is turned on.", "check_against_measurements": {"summary": "The valence offsets were compared with published measurements on 103 pairs, whatever face was measured, and the conduction offsets on 40, many of them derived from measured gaps. They were 0.91 and 0.93 eV off (root mean square). Half of the valence offsets were within 0.38 eV, but 19 missed by over 1 eV, and the worst by 3.9 eV. Sorted afterwards, those with a face that is said to be made neutral by a partly filled plane, or with a warning of a field, did no better than predicting no change, and those with a gap of over 6 eV were about 1.2 eV off. The work and the dipole are unchecked. About a fifth of the library was added after this comparison: most of its magnets, ordered alloys and semimetals, every crystal of over 24 atoms, and those with Pr, Nd or a noble gas.", "properties": {"valence offset": {"bar": "missed, with a mean error in a change of 0.92 eV, against a bar of 0.35 and 1.76 for predicting no change", "least_change_taken_as_resolved": "0.95 eV"}, "conduction offset": {"bar": "missed, with a mean error in a change of 0.70 eV, against a bar of 0.35 and 1.42 for predicting no change", "least_change_taken_as_resolved": "0.95 eV"}}}, "known_limit": "Our DFT code often warns that a k-mesh, which is shifted off Γ, lacks the crystal's symmetry. For 107 bulk crystals with that warning, the HSE06 gaps were within 0.1 eV of VASP's. Its effect on the slabs is untested.", "warnings": ["Nothing tests how far the two crystals would react in time, or whether this interface could be grown. Other faces, endings or oxygen contents can give very different values."], "caution": "Some of these results are doubtful; see the notes after them.", "substrate": {"formula": "SiO2", "space_group": "P4_12_12", "lattice_lengths_A": [4.954, 4.954, 6.855], "face": "(100)", "cells_in_the_ending": 1, "outer_planes_before_relaxing": "O, SiO at 0.5 Å, SiO at 0.8 Å, O at 1.3 Å", "on_the_relaxed_bare_face": "each element's outermost atom lies at a depth of 0.0 Å for O and 0.7 Å for Si", "hse06_gap_eV": 7.56, "r2scan_rvv10_gap_without_spin_orbit_coupling_eV": 6.27, "spin_orbit_coupling_included": false, "bare_ionisation_energy_eV": null, "bare_electron_affinity_eV": null}, "film": {"formula": "GeTe", "space_group": "R3m", "lattice_lengths_A": [4.177, 4.177, 10.751], "face": "(11-20)", "cells_in_the_ending": 1, "outer_planes_before_relaxing": "GeTe, GeTe at 2.1 Å", "on_the_relaxed_bare_face": "each element's outermost atom lies at a depth of 0.0 Å for Te and 0.2 Å for Ge", "note": "The lattice lengths are the unstrained crystal's, and the bare levels the strained film's.", "hse06_gap_eV": 0.6, "r2scan_rvv10_gap_without_spin_orbit_coupling_eV": 0.55, "spin_orbit_coupling_included": true, "bare_ionisation_energy_eV": 4.68, "bare_electron_affinity_eV": 4.08}, "fit": "4 cells of GeTe(11-20) on 3 of SiO₂(100), with [1-10-1] along [011], in 101.9 Å² and 232 atoms; the film is strained by +0.9% and −2.6% in the plane and +1.0% along its normal", "values": {"valence_offset_eV": 4.31, "conduction_offset_eV": -2.64, "work_of_separation_J_per_m2": null, "shortest_distance_across_A": 1.81, "interface_dipole_eV": null, "alignment": "straddling (type I), with the lower conduction edge in GeTe and the higher valence edge in GeTe"}, "standard_errors": {}, "definitions": {"valence_offset_eV": "The film's valence edge less the substrate's.", "conduction_offset_eV": "The film's conduction edge less the substrate's.", "work_of_separation_J_per_m2": "The energy to part the interface into two relaxed slabs, with the film still strained.", "shortest_distance_across_A": "The shortest distance between an atom of the substrate and one of the film.", "interface_dipole_eV": "How far joining raises the film's levels against the substrate's, from where a common vacuum level puts them."}, "search": ["SiO₂ ends, before relaxing and in one cell of its face, in O, SiO at 0.5 Å, SiO at 0.8 Å, O at 1.3 Å", "GeTe ends, before relaxing and in one cell of its face, in GeTe, GeTe at 2.1 Å"], "other_endings": null, "bonding": "shortest distance across 1.81 Å (Ge–O, the film's atom first); contacts within 1.17 times their covalent radii and 0.7 Å of both atoms' shortest: Ge–O 2.9 per nm² at 1.81–1.91 Å, Ge–Si 1.0 per nm² at 2.50 Å, Te–Si 2.0 per nm² at 2.51–2.58 Å", "structure": {"cell_A": [[4.954, 6.855, 0.0], [-9.907, 6.855, 0.0], [0.0, 0.0, 56.0]], "symbols": "O Si O O Si O O Si O O Si O O Si O O Si O O Si O O Si O O Si O O Si O O Si O O Si O O Si O O Si O O Si O O Si O O Si O O Si O O Si O O Si O O Si O O Si O O Si O O Si O O Si O O Si O O Si O O Si O O Si O O Si O O Si O O Si O O Si O O Si O O Si O O Si O O Si O O Si O O Si O O Si O O Si O O Si O O Si O O Si O O Si O O Si O O Si O O Si O Ge Te Ge Te Ge Te Ge Te Ge Te Ge Te Ge Te Ge Te Ge Te Ge Te Ge Te Ge Te Ge Te Ge Te Ge Te Ge Te Ge Te Ge Te Ge Te Ge Te Ge Te Ge Te Ge Te Ge Te Ge Te Ge Te Ge Te Ge Te Ge Te Ge Te Ge Te Ge Te Ge Te Ge Te Ge Te Ge Te Ge Te Ge Te Ge Te Ge Te Ge Te Ge Te Ge Te Ge Te", "substrate_atoms": 144, "positions_from_the_learned_potential_A": [[-3.82, 10.43, 7.17], [-0.87, 6.59, 7.97], [-4.32, 13.15, 7.65], [-6.87, 5.47, 7.73], [-3.46, 11.7, 7.93], [-1.29, 8.03, 8.44], [-3.61, 11.62, 9.59], [-1.52, 8.61, 9.96], [-3.05, 9.03, 10.16], [-0.56, 9.87, 10.25], [-3.98, 10.32, 10.47], [-1.16, 7.32, 10.87], [-3.78, 10.73, 12.02], [-0.96, 6.86, 12.42], [-4.38, 13.26, 12.63], [-6.86, 5.59, 12.75], [-3.44, 12.0, 12.96], [-1.3, 8.12, 13.36], [-3.65, 11.55, 14.5], [-1.51, 8.57, 14.89], [-3.05, 9.02, 15.1], [-0.57, 9.83, 15.23], [-3.99, 10.28, 15.44], [-1.17, 7.31, 15.84], [-3.78, 10.73, 16.97], [-0.96, 6.86, 17.37], [-4.38, 13.26, 17.58], [-6.86, 5.59, 17.71], [-3.44, 12.0, 17.92], [-1.3, 8.12, 18.31], [-3.65, 11.55, 19.45], [-1.51, 8.57, 19.85], [-3.05, 9.02, 20.06], [-0.57, 9.83, 20.18], [-3.99, 10.28, 20.39], [-1.36, 7.21, 20.68], [-3.86, 10.71, 21.95], [-0.86, 6.8, 22.13], [-4.34, 13.25, 22.62], [-6.84, 5.43, 22.52], [-3.42, 11.95, 22.88], [-0.81, 8.12, 23.05], [-3.49, 11.48, 24.46], [-1.3, 8.49, 24.53], [-2.86, 8.91, 24.37], [-0.46, 9.78, 25.06], [-3.85, 10.0, 25.03], [-1.06, 7.26, 25.52], [1.14, 3.57, 7.17], [-5.82, 6.59, 7.97], [0.63, 6.29, 7.65], [3.04, 5.47, 7.73], [1.49, 4.84, 7.93], [-6.24, 8.03, 8.44], [1.34, 4.76, 9.59], [-6.47, 8.61, 9.96], [-8.0, 9.03, 10.16], [-5.52, 9.87, 10.25], [0.98, 3.47, 10.47], [-6.11, 7.32, 10.87], [1.17, 3.88, 12.02], [-5.92, 6.86, 12.42], [0.57, 6.41, 12.63], [3.05, 5.59, 12.75], [1.51, 5.14, 12.96], [-6.26, 8.12, 13.36], [1.3, 4.69, 14.5], [-6.47, 8.57, 14.89], [-8.0, 9.02, 15.1], [-5.52, 9.83, 15.23], [0.96, 3.43, 15.44], [-6.13, 7.31, 15.84], [1.17, 3.88, 16.97], [-5.92, 6.86, 17.37], [0.57, 6.41, 17.58], [3.05, 5.59, 17.71], [1.51, 5.14, 17.92], [-6.26, 8.12, 18.31], [1.3, 4.69, 19.45], [-6.47, 8.57, 19.85], [-8.0, 9.02, 20.06], [-5.52, 9.83, 20.18], [0.96, 3.43, 20.39], [-6.11, 7.42, 20.95], [1.28, 3.82, 21.93], [-5.95, 6.78, 22.42], [0.66, 6.35, 21.92], [3.1, 5.64, 22.66], [1.55, 5.24, 22.65], [-6.51, 7.72, 23.62], [0.98, 5.18, 24.17], [-6.68, 8.79, 24.8], [1.87, 2.8, 24.6], [-5.4, 9.8, 24.68], [0.79, 3.88, 25.1], [-6.79, 8.26, 26.33], [-3.82, 3.57, 7.17], [4.09, 6.59, 7.97], [-4.32, 6.29, 7.65], [-1.91, 5.47, 7.73], [-3.46, 4.84, 7.93], [-1.29, 1.18, 8.44], [-3.61, 4.76, 9.59], [-1.52, 1.76, 9.96], [-3.05, 2.18, 10.16], [-0.56, 3.01, 10.25], [-3.98, 3.47, 10.47], [3.8, 7.32, 10.87], [-3.78, 3.88, 12.02], [3.99, 6.86, 12.42], [-4.38, 6.41, 12.63], [-1.91, 5.59, 12.75], [-3.44, 5.14, 12.96], [-1.3, 1.26, 13.36], [-3.65, 4.69, 14.5], [-1.51, 1.71, 14.89], [-3.05, 2.16, 15.1], [-0.57, 2.98, 15.23], [-3.99, 3.43, 15.44], [3.78, 7.31, 15.84], [-3.78, 3.88, 16.97], [3.99, 6.86, 17.37], [-4.38, 6.41, 17.58], [-1.91, 5.59, 17.71], [-3.44, 5.14, 17.92], [-1.3, 1.26, 18.31], [-3.65, 4.69, 19.45], [-1.51, 1.71, 19.85], [-3.05, 2.16, 20.06], [-0.57, 2.98, 20.18], [-3.99, 3.43, 20.39], [3.86, 7.26, 20.71], [-3.73, 3.92, 21.93], [4.06, 6.88, 22.26], [-4.41, 6.38, 22.71], [-1.86, 5.67, 22.72], [-3.38, 5.14, 22.92], [-1.29, 1.4, 23.03], [-3.48, 4.59, 24.46], [-1.36, 1.76, 24.6], [2.03, 8.87, 25.02], [-0.67, 3.2, 24.92], [-3.86, 3.29, 25.35], [-0.62, 0.5, 25.3], [-8.87, 6.95, 48.59], [-6.13, 5.09, 48.83], [-5.07, 6.83, 46.94], [-7.38, 8.53, 46.75], [-8.97, 6.84, 44.44], [-6.17, 5.07, 44.52], [-5.23, 6.69, 42.45], [-7.41, 8.5, 42.45], [-8.94, 6.69, 40.34], [-6.17, 5.07, 40.34], [-5.23, 6.69, 38.23], [-7.41, 8.5, 38.24], [-8.94, 6.69, 36.12], [-6.17, 5.07, 36.13], [-5.23, 6.69, 34.01], [-7.41, 8.5, 34.02], [-8.97, 6.68, 31.86], [-6.17, 5.12, 31.9], [-5.22, 6.79, 29.84], [-7.44, 8.48, 29.83], [-9.59, 6.94, 26.8], [-6.21, 5.32, 27.7], [-3.91, 3.52, 48.59], [-1.18, 1.66, 48.83], [-0.12, 3.4, 46.94], [-2.42, 5.1, 46.75], [-4.02, 3.41, 44.44], [-1.22, 1.64, 44.52], [-0.27, 3.27, 42.45], [-2.45, 5.07, 42.45], [-3.99, 3.27, 40.34], [-1.22, 1.65, 40.34], [-0.27, 3.27, 38.23], [-2.45, 5.07, 38.24], [-3.99, 3.27, 36.12], [-1.22, 1.65, 36.13], [-0.27, 3.27, 34.01], [-2.45, 5.07, 34.02], [-3.89, 3.45, 31.78], [-1.26, 1.6, 31.9], [-0.14, 3.42, 29.73], [-2.52, 5.03, 29.71], [-4.09, 3.76, 27.8], [-1.36, 1.82, 27.97], [-6.39, 10.38, 48.59], [-3.66, 8.51, 48.83], [-2.6, 10.26, 46.94], [-4.9, 11.96, 46.75], [-6.5, 10.27, 44.44], [-3.69, 8.5, 44.52], [-2.75, 10.12, 42.45], [-4.93, 11.93, 42.45], [-6.47, 10.12, 40.34], [-3.69, 8.5, 40.34], [-2.75, 10.12, 38.23], [-4.93, 11.93, 38.24], [-6.47, 10.12, 36.12], [-3.69, 8.5, 36.13], [-2.75, 10.12, 34.01], [-4.93, 11.93, 34.02], [-6.4, 10.27, 31.79], [-3.69, 8.54, 31.96], [-2.66, 10.53, 29.53], [-5.02, 11.98, 29.79], [-6.43, 9.66, 27.6], [-3.66, 9.0, 27.43], [-1.44, 6.95, 48.59], [1.3, 5.09, 48.83], [2.36, 6.83, 46.94], [0.06, 8.53, 46.75], [-1.54, 6.84, 44.44], [1.26, 5.07, 44.52], [2.2, 6.69, 42.45], [0.02, 8.5, 42.45], [-1.51, 6.69, 40.34], [1.26, 5.07, 40.34], [2.2, 6.69, 38.23], [0.02, 8.5, 38.24], [-1.51, 6.69, 36.12], [1.26, 5.07, 36.13], [2.2, 6.69, 34.01], [0.02, 8.5, 34.02], [-1.52, 6.87, 32.01], [1.25, 5.04, 32.02], [2.41, 7.01, 29.77], [-0.01, 8.59, 29.37], [-1.25, 6.73, 27.24], [1.07, 4.92, 27.4]], "relaxed_positions_A": [[-3.82, 10.43, 7.17], [-0.87, 6.59, 7.97], [-4.32, 13.15, 7.65], [-6.87, 5.47, 7.73], [-3.46, 11.7, 7.93], [-1.29, 8.03, 8.44], [-3.61, 11.62, 9.59], [-1.52, 8.61, 9.96], [-3.05, 9.03, 10.16], [-0.56, 9.87, 10.25], [-3.98, 10.32, 10.47], [-1.16, 7.32, 10.87], [-3.78, 10.73, 12.02], [-0.96, 6.86, 12.42], [-4.38, 13.26, 12.63], [-6.86, 5.59, 12.75], [-3.44, 12.0, 12.96], [-1.3, 8.12, 13.36], [-3.65, 11.55, 14.5], [-1.51, 8.57, 14.89], [-3.05, 9.02, 15.1], [-0.57, 9.83, 15.23], [-3.99, 10.28, 15.44], [-1.17, 7.31, 15.84], [-3.78, 10.73, 16.97], [-0.96, 6.86, 17.37], [-4.38, 13.26, 17.58], [-6.86, 5.59, 17.71], [-3.44, 12.0, 17.92], [-1.3, 8.12, 18.31], [-3.65, 11.55, 19.45], [-1.51, 8.57, 19.85], [-3.05, 9.02, 20.06], [-0.57, 9.83, 20.18], [-3.99, 10.28, 20.39], [-1.35, 7.21, 20.66], [-3.86, 10.72, 21.95], [-0.86, 6.79, 22.12], [-4.34, 13.25, 22.61], [-6.84, 5.43, 22.5], [-3.41, 11.95, 22.88], [-0.79, 8.11, 23.04], [-3.47, 11.48, 24.46], [-1.3, 8.48, 24.51], [-2.85, 8.91, 24.31], [-0.47, 9.76, 25.06], [-3.83, 9.99, 25.02], [-1.1, 7.22, 25.49], [1.14, 3.57, 7.17], [-5.82, 6.59, 7.97], [0.63, 6.29, 7.65], [3.04, 5.47, 7.73], [1.49, 4.84, 7.93], [-6.24, 8.03, 8.44], [1.34, 4.76, 9.59], [-6.47, 8.61, 9.96], [-8.0, 9.03, 10.16], [-5.52, 9.87, 10.25], [0.98, 3.47, 10.47], [-6.11, 7.32, 10.87], [1.17, 3.88, 12.02], [-5.92, 6.86, 12.42], [0.57, 6.41, 12.63], [3.05, 5.59, 12.75], [1.51, 5.14, 12.96], [-6.26, 8.12, 13.36], [1.3, 4.69, 14.5], [-6.47, 8.57, 14.89], [-8.0, 9.02, 15.1], [-5.52, 9.83, 15.23], [0.96, 3.43, 15.44], [-6.13, 7.31, 15.84], [1.17, 3.88, 16.97], [-5.92, 6.86, 17.37], [0.57, 6.41, 17.58], [3.05, 5.59, 17.71], [1.51, 5.14, 17.92], [-6.26, 8.12, 18.31], [1.3, 4.69, 19.45], [-6.47, 8.57, 19.85], [-8.0, 9.02, 20.06], [-5.52, 9.83, 20.18], [0.96, 3.43, 20.39], [-6.1, 7.4, 20.93], [1.28, 3.82, 21.93], [-5.95, 6.78, 22.42], [0.66, 6.33, 21.89], [3.09, 5.63, 22.65], [1.54, 5.23, 22.65], [-6.52, 7.73, 23.59], [0.95, 5.18, 24.15], [-6.66, 8.82, 24.78], [1.9, 2.83, 24.55], [-5.38, 9.8, 24.63], [0.8, 3.88, 25.1], [-6.76, 8.3, 26.3], [-3.82, 3.57, 7.17], [4.09, 6.59, 7.97], [-4.32, 6.29, 7.65], [-1.91, 5.47, 7.73], [-3.46, 4.84, 7.93], [-1.29, 1.18, 8.44], [-3.61, 4.76, 9.59], [-1.52, 1.76, 9.96], [-3.05, 2.18, 10.16], [-0.56, 3.01, 10.25], [-3.98, 3.47, 10.47], [3.8, 7.32, 10.87], [-3.78, 3.88, 12.02], [3.99, 6.86, 12.42], [-4.38, 6.41, 12.63], [-1.91, 5.59, 12.75], [-3.44, 5.14, 12.96], [-1.3, 1.26, 13.36], [-3.65, 4.69, 14.5], [-1.51, 1.71, 14.89], [-3.05, 2.16, 15.1], [-0.57, 2.98, 15.23], [-3.99, 3.43, 15.44], [3.78, 7.31, 15.84], [-3.78, 3.88, 16.97], [3.99, 6.86, 17.37], [-4.38, 6.41, 17.58], [-1.91, 5.59, 17.71], [-3.44, 5.14, 17.92], [-1.3, 1.26, 18.31], [-3.65, 4.69, 19.45], [-1.51, 1.71, 19.85], [-3.05, 2.16, 20.06], [-0.57, 2.98, 20.18], [-3.99, 3.43, 20.39], [3.86, 7.27, 20.72], [-3.74, 3.92, 21.92], [4.06, 6.88, 22.27], [-4.4, 6.38, 22.7], [-1.86, 5.65, 22.71], [-3.38, 5.14, 22.93], [-1.3, 1.39, 23.05], [-3.48, 4.59, 24.46], [-1.37, 1.74, 24.63], [2.02, 8.88, 25.03], [-0.63, 3.16, 24.93], [-3.88, 3.3, 25.37], [-0.68, 0.46, 25.33], [-8.88, 7.0, 48.52], [-6.14, 5.13, 48.76], [-5.08, 6.88, 46.88], [-7.38, 8.58, 46.69], [-8.98, 6.88, 44.37], [-6.18, 5.12, 44.45], [-5.24, 6.74, 42.38], [-7.42, 8.55, 42.39], [-8.95, 6.74, 40.27], [-6.18, 5.12, 40.28], [-5.24, 6.74, 38.17], [-7.42, 8.55, 38.17], [-8.95, 6.74, 36.06], [-6.18, 5.12, 36.06], [-5.24, 6.74, 33.95], [-7.42, 8.55, 33.95], [-9.0, 6.7, 31.8], [-6.17, 5.14, 31.84], [-5.23, 6.81, 29.83], [-7.44, 8.49, 29.77], [-9.59, 6.96, 26.83], [-6.17, 5.38, 27.66], [-3.92, 3.57, 48.52], [-1.19, 1.71, 48.76], [-0.13, 3.45, 46.88], [-2.43, 5.15, 46.69], [-4.03, 3.46, 44.37], [-1.23, 1.69, 44.45], [-0.28, 3.31, 42.38], [-2.46, 5.12, 42.39], [-4.0, 3.31, 40.27], [-1.22, 1.69, 40.28], [-0.28, 3.31, 38.17], [-2.46, 5.12, 38.17], [-4.0, 3.31, 36.06], [-1.22, 1.69, 36.06], [-0.28, 3.31, 33.95], [-2.46, 5.12, 33.95], [-3.92, 3.46, 31.8], [-1.27, 1.65, 31.86], [-0.17, 3.44, 29.76], [-2.49, 5.11, 29.67], [-4.08, 3.82, 27.81], [-1.34, 1.84, 27.98], [-6.4, 10.42, 48.52], [-3.66, 8.56, 48.76], [-2.6, 10.3, 46.88], [-4.91, 12.01, 46.69], [-6.5, 10.31, 44.37], [-3.7, 8.54, 44.45], [-2.76, 10.17, 42.38], [-4.94, 11.98, 42.39], [-6.47, 10.17, 40.27], [-3.7, 8.55, 40.28], [-2.76, 10.17, 38.17], [-4.94, 11.98, 38.17], [-6.47, 10.17, 36.06], [-3.7, 8.55, 36.06], [-2.76, 10.17, 33.95], [-4.94, 11.98, 33.95], [-6.44, 10.28, 31.78], [-3.64, 8.59, 31.82], [-2.66, 10.61, 29.49], [-5.03, 12.05, 29.68], [-6.39, 9.69, 27.56], [-3.6, 9.03, 27.39], [-1.45, 7.0, 48.52], [1.29, 5.13, 48.76], [2.35, 6.88, 46.88], [0.05, 8.58, 46.69], [-1.55, 6.88, 44.37], [1.25, 5.12, 44.45], [2.19, 6.74, 42.38], [0.01, 8.55, 42.39], [-1.52, 6.74, 40.27], [1.25, 5.12, 40.28], [2.19, 6.74, 38.17], [0.01, 8.55, 38.17], [-1.52, 6.74, 36.06], [1.25, 5.12, 36.06], [2.19, 6.74, 33.95], [0.01, 8.55, 33.95], [-1.54, 6.91, 31.97], [1.26, 5.1, 31.93], [2.42, 7.06, 29.82], [0.05, 8.67, 29.46], [-1.16, 6.84, 27.26], [1.13, 4.9, 27.37]], "largest_force_eV_per_A": 0.045}, "notes_on_the_results": {"warnings": ["Alone, the slab of SiO₂ has states deep in its gap, as a face that isn't fully reconstructed does. Its bare levels, the dipole and the work may therefore be far from a real surface's, and so may the line-up where the crystals hardly bond.", "The joined cell has rearranged, moving an atom of O in SiO₂ by 1.3 Å, and another search could end elsewhere.", "The crystals have begun to react or mix, and the values include that. These atoms have lost at least half of their shortest bonds to their own crystal, and are bonded to the other: 1 Ge of GeTe (from Te to O).", "The comparison with measurements had no search of the whole zone, and took every spin–orbit shift from r²SCAN, so it doesn't test how the edges of GeTe are found here."], "why_null": "Values of bare_ionisation_energy_eV, bare_electron_affinity_eV, work_of_separation_J_per_m2, interface_dipole_eV and other_endings that aren't known to be sound are left out."}, "run_times": ["structure search with the learned potential PET-MAD and D3 (232 atoms): 594 s on 16 vCPUs (AMD EPYC).", "r²SCAN+rVV10 potentials and edges of a bulk crystal in our DFT code, 2 runs (2 to 12 atoms): 4 to 11 s each on 16 vCPUs (AMD EPYC).", "HSE06 band edges of a bulk crystal in our DFT code, 2 runs (2 to 12 atoms): 8 to 11 s each on 16 vCPUs (AMD EPYC).", "r²SCAN+rVV10 relaxation of a slab in our DFT code, 5 runs (88 to 232 atoms): 156 to 1,600 s each on 16 vCPUs (Intel Xeon).", "r²SCAN+rVV10 single point of a slab in our DFT code, 5 runs (88 to 232 atoms): 69 to 735 s each on 16 vCPUs (AMD EPYC, Intel Xeon).", "HSE06 band edges of SiO₂, at listed points and over the zone, in our DFT code (12 atoms): 13 s on 16 vCPUs (AMD EPYC).", "HSE06 band edges of GeTe, at listed points and over the zone, in our DFT code (2 atoms): 11 s on 16 vCPUs (AMD EPYC).", "HSE06 band edges of GeTe over the zone, without and with spin–orbit coupling, each started from r²SCAN, in our DFT code (2 atoms): 110 s on 16 vCPUs (Intel Xeon)."]}